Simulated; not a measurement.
{"material": "R-3m Al₄C₃(0001) on R-3m YOF(0001)", "family": "junctions of semiconductors and insulators", "design": {"substrate": "YOF", "film": "Al4C3", "fit": 1}, "method": "One abrupt interface between two stoichiometric slabs in vacuum, at 0 K, with the film strained to the substrate. Indices are on the axes of each space group's standard setting. Each crystal was relaxed beforehand in r²SCAN+rVV10 in VASP. The learned potential PET-MAD ranked its faces and endings, and with D3 chose the arrangement, and but for magnetic metals and some other magnets set the film's thinning and inner displacements and each slab's far face, which DFT holds as they are. r²SCAN+rVV10 in our DFT code (PAW, 480 eV, dipole correction) relaxed up to 6 Å on each side of the interface, and the same atoms of each slab alone, for up to three pairs of endings. The values are those of the pair with the highest work of separation less the cost of its two cuts, which is the potential's less what the bare slabs gain in DFT. Band edges are those of the unstrained bulk crystals in HSE06, plus any spin–orbit shift from r²SCAN in VASP, lined up by the atoms' potentials in each slab's middle, and followed to the interface along any field there.", "check_against_measurements": {"summary": "The valence offsets were compared with published measurements on 103 pairs, whatever face was measured, and the conduction offsets on 40, many of them derived from measured gaps. They were 0.91 and 0.93 eV off (root mean square). Half of the valence offsets were within 0.38 eV, but 19 missed by over 1 eV, and the worst by 3.9 eV. Sorted afterwards, those with a face that is said to be made neutral by a partly filled plane, or with a warning of a field, did no better than predicting no change, and those with a gap of over 6 eV were about 1.2 eV off. The work and the dipole are unchecked. About a fifth of the library was added after this comparison: most of its magnets, ordered alloys and semimetals, every crystal of over 24 atoms, and those with Pr, Nd or a noble gas.", "properties": {"valence offset": {"bar": "missed, with a mean error in a change of 0.92 eV, against a bar of 0.35 and 1.76 for predicting no change", "least_change_taken_as_resolved": "0.95 eV"}, "conduction offset": {"bar": "missed, with a mean error in a change of 0.70 eV, against a bar of 0.35 and 1.42 for predicting no change", "least_change_taken_as_resolved": "0.95 eV"}}}, "known_limit": "Our DFT code often warns that a k-mesh, which is shifted off Γ, lacks the crystal's symmetry. For 107 bulk crystals with that warning, the HSE06 gaps were within 0.1 eV of VASP's. Its effect on the slabs is untested.", "warnings": ["Nothing tests how far the two crystals would react in time, or whether this interface could be grown. Other faces, endings or oxygen contents can give very different values."], "substrate": {"formula": "YOF", "space_group": "R-3m", "lattice_lengths_A": [3.786, 3.786, 18.832], "face": "(0001)", "cells_in_the_ending": 1, "outer_planes_before_relaxing": "F, Y at 1.0 Å, O at 1.6 Å", "on_the_relaxed_bare_face": "each element's outermost atom lies at a depth of 0.0 Å for F, 1.1 Å for Y and 1.6 Å for O", "hse06_gap_eV": 6.66, "r2scan_rvv10_gap_without_spin_orbit_coupling_eV": 5.47, "spin_orbit_coupling_included": true, "bare_ionisation_energy_eV": 7.53, "bare_electron_affinity_eV": 0.87}, "film": {"formula": "Al4C3", "space_group": "R-3m", "lattice_lengths_A": [3.33, 3.33, 24.898], "face": "(0001)", "cells_in_the_ending": 1, "outer_planes_before_relaxing": "Al, C at 0.3 Å, Al at 2.2 Å", "on_the_relaxed_bare_face": "each element's outermost atom lies at a depth of 0.0 Å for Al and 0.2 Å for C", "note": "The lattice lengths are the unstrained crystal's, and the bare levels the strained film's.", "hse06_gap_eV": 2.14, "r2scan_rvv10_gap_without_spin_orbit_coupling_eV": 1.67, "spin_orbit_coupling_included": false, "bare_ionisation_energy_eV": 4.39, "bare_electron_affinity_eV": 2.25}, "fit": "4 cells of Al₄C₃(0001) on 3 of YOF(0001), with [11-20] along [10-10], in 37.2 Å² and 138 atoms; the film is strained by −1.6% and −1.6% in the plane and +0.4% along its normal", "values": {"valence_offset_eV": 3.8, "conduction_offset_eV": -0.72, "work_of_separation_J_per_m2": 0.43, "shortest_distance_across_A": 2.01, "interface_dipole_eV": 0.65, "alignment": "straddling (type I), with the lower conduction edge in Al₄C₃ and the higher valence edge in Al₄C₃"}, "standard_errors": {}, "definitions": {"valence_offset_eV": "The film's valence edge less the substrate's.", "conduction_offset_eV": "The film's conduction edge less the substrate's.", "work_of_separation_J_per_m2": "The energy to part the interface into two relaxed slabs, with the film still strained.", "shortest_distance_across_A": "The shortest distance between an atom of the substrate and one of the film.", "interface_dipole_eV": "How far joining raises the film's levels against the substrate's, from where a common vacuum level puts them."}, "search": ["the learned potential PET-MAD, with D3's dispersion, relaxed 32 placings, and has a work of separation of 0.66 J/m² for this one", "YOF ends, before relaxing and in one cell of its face, in F, Y at 1.0 Å, O at 1.6 Å", "Al₄C₃ ends, before relaxing and in one cell of its face, in Al, C at 0.3 Å, Al at 2.2 Å"], "other_endings": [], "bonding": "shortest distance across 2.01 Å (Al–F, the film's atom first); contacts within 1.17 times their covalent radii and 0.7 Å of both atoms' shortest: Al–F 2.7 per nm² at 2.01 Å", "structure": {"cell_A": [[0.0, 6.558, 0.0], [-5.679, -3.279, 0.0], [0.0, 0.0, 57.6]], "symbols": "F Y O O Y F F Y O O Y F F Y O O Y F F Y O O Y F F Y O O Y F F Y O O Y F F Y O O Y F F Y O O Y F F Y O O Y F Al C Al C Al C Al Al C Al C Al C Al Al C Al C Al C Al Al C Al C Al C Al Al C Al C Al C Al Al C Al C Al C Al Al C Al C Al C Al Al C Al C Al C Al Al C Al C Al C Al Al C Al C Al C Al Al C Al C Al C Al Al C Al C Al C Al", "substrate_atoms": 54, "positions_from_the_learned_potential_A": [[-1.89, 1.1, 7.26], [-3.79, 2.19, 8.32], [-3.78, 0.0, 8.89], [-3.79, 2.19, 10.57], [-0.0, 0.0, 11.14], [-1.89, 1.09, 12.2], [-1.89, 3.28, 13.55], [-1.89, 1.09, 14.6], [-3.79, 2.19, 15.15], [-1.89, 1.09, 16.87], [-3.79, 2.19, 17.43], [-3.79, 0.0, 18.47], [-3.79, 2.19, 19.87], [-0.0, 0.01, 20.87], [-1.92, 1.08, 21.46], [-1.84, 3.25, 23.17], [-1.94, 1.07, 23.69], [-3.78, 2.19, 24.71], [-3.78, -2.18, 7.26], [-5.68, -1.09, 8.32], [-5.68, 3.28, 8.89], [-5.68, -1.09, 10.57], [-1.89, 3.28, 11.14], [-3.79, 4.37, 12.2], [-3.79, -0.0, 13.55], [-3.79, 4.37, 14.6], [-5.68, -1.09, 15.15], [-3.79, 4.37, 16.87], [-5.68, -1.09, 17.43], [-5.68, 3.28, 18.47], [-0.0, 2.19, 19.89], [-1.89, 3.28, 20.87], [-3.76, 4.36, 21.46], [-3.84, -0.03, 23.18], [-3.74, 4.34, 23.68], [-0.06, 2.19, 25.12], [-5.68, 1.1, 7.26], [-1.89, 5.46, 8.32], [-1.89, 3.28, 8.89], [-1.89, -1.09, 10.57], [-3.79, 0.0, 11.14], [-5.68, 1.09, 12.2], [-0.0, 6.56, 13.55], [-5.68, 1.09, 14.6], [-1.89, 5.46, 15.15], [-0.0, 4.37, 16.87], [-1.89, 5.46, 17.43], [-1.89, 3.28, 18.47], [-1.89, -1.09, 19.87], [-3.79, -0.0, 20.88], [-5.68, 1.12, 21.46], [-5.68, -3.21, 23.17], [-5.68, 1.14, 23.69], [-1.88, 5.46, 24.68], [-1.99, -1.09, 50.34], [-2.94, 3.83, 50.08], [-2.93, 3.83, 48.14], [-1.99, -1.09, 47.13], [-1.04, 3.83, 46.14], [-1.04, 3.83, 44.24], [-1.99, -1.08, 43.89], [-1.04, 3.84, 42.06], [-1.99, -1.08, 41.72], [-1.99, -1.08, 39.81], [-1.04, 3.84, 38.81], [-0.1, 5.48, 37.81], [-0.1, 5.47, 35.9], [-1.04, 3.84, 35.55], [-0.1, 2.2, 33.73], [-1.04, 3.84, 33.38], [-1.04, 3.83, 31.47], [-2.93, 3.83, 30.49], [-1.99, -1.09, 29.52], [-1.99, -1.09, 27.6], [-2.95, 0.55, 27.34], [-1.99, 2.19, 50.34], [-2.94, 0.55, 50.08], [-2.93, 0.55, 48.14], [-1.99, 2.19, 47.13], [-1.04, 0.55, 46.14], [-1.04, 0.56, 44.24], [-1.99, 2.2, 43.89], [-1.04, 0.56, 42.06], [-1.99, 2.2, 41.72], [-1.99, 2.2, 39.81], [-1.04, 0.56, 38.81], [-0.1, 2.2, 37.81], [-0.1, 2.2, 35.9], [-1.04, 0.56, 35.55], [-0.1, 5.48, 33.73], [-1.04, 0.56, 33.38], [-1.04, 0.55, 31.47], [-2.94, 0.56, 30.49], [-1.95, 2.18, 29.46], [-1.96, 2.18, 27.53], [-2.92, 3.82, 27.35], [-4.83, -2.72, 50.34], [-0.1, 5.47, 50.08], [-0.09, 5.47, 48.14], [-4.83, -2.72, 47.13], [-3.88, 2.19, 46.14], [-3.88, 2.2, 44.24], [-4.83, -2.72, 43.89], [-3.88, 2.2, 42.06], [-4.83, -2.72, 41.72], [-4.83, -2.72, 39.81], [-3.88, 2.2, 38.81], [-2.94, 3.84, 37.81], [-2.94, 3.83, 35.9], [-3.88, 2.2, 35.55], [-2.94, 0.56, 33.73], [-3.88, 2.2, 33.38], [-3.88, 2.19, 31.46], [-0.09, 5.47, 30.49], [-4.84, -2.69, 29.46], [-4.82, -2.7, 27.53], [-0.09, 2.19, 27.02], [-4.83, 0.55, 50.34], [-0.1, 2.19, 50.08], [-0.09, 2.19, 48.14], [-4.83, 0.55, 47.13], [-3.88, -1.09, 46.14], [-3.88, -1.08, 44.24], [-4.83, 0.56, 43.89], [-3.88, -1.08, 42.06], [-4.83, 0.56, 41.72], [-4.83, 0.56, 39.81], [-3.88, -1.08, 38.81], [-2.94, 0.56, 37.81], [-2.94, 0.56, 35.9], [-3.88, -1.08, 35.55], [-2.94, 3.84, 33.73], [-3.88, -1.08, 33.38], [-3.88, -1.08, 31.47], [-0.09, 2.19, 30.5], [-4.85, 0.53, 29.46], [-4.85, 0.55, 27.53], [-0.1, 5.49, 27.35]], "relaxed_positions_A": [[-1.89, 1.1, 7.26], [-3.79, 2.19, 8.32], [-3.78, 0.0, 8.89], [-3.79, 2.19, 10.57], [-0.0, 0.0, 11.14], [-1.89, 1.09, 12.2], [-1.89, 3.28, 13.55], [-1.89, 1.09, 14.6], [-3.79, 2.19, 15.15], [-1.89, 1.09, 16.87], [-3.79, 2.19, 17.43], [-3.79, 0.0, 18.47], [-3.79, 2.19, 19.84], [-0.0, 0.01, 20.89], [-1.92, 1.08, 21.46], [-1.85, 3.25, 23.14], [-1.93, 1.08, 23.71], [-3.79, 2.19, 24.64], [-3.78, -2.18, 7.26], [-5.68, -1.09, 8.32], [-5.68, 3.28, 8.89], [-5.68, -1.09, 10.57], [-1.89, 3.28, 11.14], [-3.79, 4.37, 12.2], [-3.79, 0.0, 13.55], [-3.79, 4.37, 14.6], [-5.68, -1.09, 15.15], [-3.79, 4.37, 16.87], [-5.68, -1.09, 17.43], [-5.68, 3.28, 18.47], [-0.0, 2.19, 19.86], [-1.89, 3.28, 20.89], [-3.76, 4.36, 21.45], [-3.84, -0.03, 23.15], [-3.76, 4.35, 23.71], [-0.05, 2.19, 25.01], [-5.68, 1.1, 7.26], [-1.89, 5.46, 8.32], [-1.89, 3.28, 8.89], [-1.89, -1.09, 10.57], [-3.79, 0.0, 11.14], [-5.68, 1.09, 12.2], [0.0, 6.56, 13.55], [-5.68, 1.09, 14.6], [-1.89, 5.46, 15.15], [0.0, 4.37, 16.87], [-1.89, 5.46, 17.43], [-1.89, 3.28, 18.47], [-1.89, -1.09, 19.84], [-3.8, -0.0, 20.89], [-5.68, 1.12, 21.46], [-5.68, -3.22, 23.15], [-5.68, 1.13, 23.71], [-1.89, 5.46, 24.61], [-1.99, -1.09, 50.3], [-2.93, 3.83, 50.04], [-2.93, 3.83, 48.1], [-1.98, -1.09, 47.08], [-1.04, 3.83, 46.1], [-1.04, 3.83, 44.19], [-1.98, -1.09, 43.85], [-1.04, 3.83, 42.02], [-1.98, -1.08, 41.68], [-1.98, -1.08, 39.76], [-1.04, 3.83, 38.77], [-0.09, 5.47, 37.77], [-0.09, 5.47, 35.86], [-1.04, 3.83, 35.51], [-0.09, 2.19, 33.69], [-1.04, 3.83, 33.34], [-1.04, 3.83, 31.43], [-2.93, 3.83, 30.43], [-1.99, -1.08, 29.47], [-1.99, -1.08, 27.56], [-2.95, 0.55, 27.31], [-1.99, 2.19, 50.3], [-2.93, 0.55, 50.04], [-2.93, 0.55, 48.1], [-1.98, 2.19, 47.08], [-1.04, 0.55, 46.1], [-1.04, 0.55, 44.19], [-1.98, 2.19, 43.85], [-1.04, 0.55, 42.02], [-1.98, 2.19, 41.68], [-1.98, 2.19, 39.76], [-1.04, 0.55, 38.77], [-0.09, 2.19, 37.77], [-0.09, 2.19, 35.86], [-1.04, 0.55, 35.51], [-0.09, 5.47, 33.69], [-1.04, 0.56, 33.34], [-1.03, 0.56, 31.43], [-2.94, 0.56, 30.43], [-1.95, 2.18, 29.41], [-1.96, 2.18, 27.47], [-2.91, 3.82, 27.32], [-4.83, -2.73, 50.3], [-0.09, 5.47, 50.04], [-0.09, 5.47, 48.1], [-4.82, -2.73, 47.08], [-3.88, 2.19, 46.1], [-3.88, 2.19, 44.19], [-4.82, -2.73, 43.85], [-3.88, 2.19, 42.02], [-4.82, -2.72, 41.68], [-4.82, -2.72, 39.76], [-3.88, 2.19, 38.77], [-2.93, 3.83, 37.77], [-2.93, 3.83, 35.86], [-3.88, 2.19, 35.51], [-2.93, 0.55, 33.69], [-3.88, 2.19, 33.34], [-3.88, 2.19, 31.42], [-0.09, 5.48, 30.43], [-4.83, -2.69, 29.41], [-4.81, -2.7, 27.47], [-0.08, 2.19, 27.02], [-4.83, 0.55, 50.3], [-0.09, 2.19, 50.04], [-0.09, 2.19, 48.1], [-4.82, 0.55, 47.08], [-3.88, -1.09, 46.1], [-3.88, -1.09, 44.19], [-4.82, 0.55, 43.85], [-3.88, -1.08, 42.02], [-4.82, 0.56, 41.68], [-4.82, 0.55, 39.76], [-3.88, -1.09, 38.77], [-2.93, 0.55, 37.77], [-2.93, 0.55, 35.86], [-3.88, -1.09, 35.51], [-2.93, 3.83, 33.69], [-3.88, -1.08, 33.34], [-3.88, -1.08, 31.43], [-0.09, 2.19, 30.44], [-4.85, 0.53, 29.41], [-4.85, 0.55, 27.47], [-0.1, 5.49, 27.31]], "largest_force_eV_per_A": 0.069}, "run_times": ["structure search with the learned potential PET-MAD and D3 (138 atoms): 221 s on 16 vCPUs (AMD EPYC).", "r²SCAN+rVV10 potentials and edges of a bulk crystal in our DFT code, 2 runs (6 to 7 atoms): 5 to 11 s each on 16 vCPUs (AMD EPYC).", "HSE06 band edges of a bulk crystal in our DFT code, 2 runs (6 to 7 atoms): 9 to 17 s each on 16 vCPUs (AMD EPYC).", "r²SCAN+rVV10 relaxation of a slab in our DFT code, 3 runs (54 to 138 atoms): 47 to 804 s each on 16 vCPUs (AMD EPYC, Intel Xeon).", "r²SCAN+rVV10 single point of a slab in our DFT code, 3 runs (54 to 138 atoms): 19 to 140 s each on 16 vCPUs (AMD EPYC)."]}